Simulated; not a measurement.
{"formula": "EuLu2Po4", "space_group": "P2/m", "property": "Bader charges", "method": {"name": "r²SCAN+rVV10, with Bader's analysis of the density", "program": "our DFT code", "known_error": "In our tests on over 100 crystals, our DFT code's and VASP's mean charges of an element differed by 0.01 e in the median, and by about 0.3 e at most, in perchlorates, where our DFT code's match a calculation with all the electrons."}, "notes": ["A Bader charge is not an oxidation state: in a salt it's usually smaller, and in an alloy it also counts how the atoms share the space.", "Our own script averages the atoms' charges, and gives any maximum of the density on a bond between two like atoms of a non-metal or metalloid to those atoms.", "Electrons between the atoms, as in an electride, count as an atom's unless the density has a maximum there.", "The values leave out spin–orbit coupling.", "The remaining notes are on the crystal's structure and ground state.", "Nearly all the compounds of Po from which the hull is built are copies of like elements' compounds, so a missing competing phase is likelier than usual.", "r²SCAN puts Eu's filled 4f levels too high, which narrows the gap of a compound of divalent Eu or closes it, and its volume can be 5% too small."], "caution": "The crystal's structure or ground state is in some doubt; see the notes after the results.", "values": {"mean_charges_e": {"Eu": 1.36, "Lu": 1.74, "Po": -1.21}, "mean_basin_volumes_Å3": {"Eu": 22.3, "Lu": 16.7, "Po": 49.5}}, "structure": {"cell": {"a": 7.58, "b": 4.433, "c": 7.963, "beta": 107.82}, "sites": [["Eu", "1a", 0, 0, 0], ["Lu", "1f", 0, 0.5, 0.5], ["Lu", "1g", 0.5, 0, 0.5], ["Po", "2m", 0.2497, 0, 0.734], ["Po", "2n", 0.2668, 0.5, 0.262]], "relaxed_in": "r²SCAN+rVV10", "starting_structure": "a guess, made by putting other elements into another crystal's structure, with its cell estimated from like compounds, by learned potentials and a fit to DFT's volumes"}, "ground_state": {"method": "r²SCAN+rVV10", "program": "our DFT code", "energy_above_hull_meV_per_atom": 18, "magnetic_order": "ferromagnetic", "kind_of_order_is_decided_in_this_method": false}, "notes_on_the_results": {"notes": ["The remaining notes are on the crystal's structure and ground state.", "The magnetic order is undecided, since the lowest states are too close to rank with confidence.", "The ground state's bands, in r²SCAN+rVV10, touch or overlap only slightly, and that functional can close a real gap.", "Spin–orbit coupling takes the ground state's density of states at the Fermi level from 0.05 to 0.10 per eV per atom.", "r²SCAN+rVV10 can choose the wrong magnetic order in a metal."]}, "run_times": {"this_property": ["Our DFT code, r²SCAN+rVV10 single point with Bader charges (7 atoms, 336 k-points, spin-polarised): 78 s on 16 vCPUs (Intel Xeon)."]}}